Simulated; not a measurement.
{"material": "F-43m GaSb(110) on Ia-3 Dy₂O₃(110)", "family": "junctions of semiconductors and insulators", "design": {"substrate": "Dy2O3", "film": "GaSb", "fit": 1}, "method": "One abrupt interface between two stoichiometric slabs in vacuum, at 0 K, with the film strained to the substrate. Indices are on the axes of each space group's standard setting. Each crystal was relaxed beforehand in r²SCAN+rVV10 in VASP. The learned potential PET-MAD ranked its faces and endings, and with D3 chose the arrangement, and but for magnetic metals and some other magnets set the film's thinning and inner displacements and each slab's far face, which DFT holds as they are. r²SCAN+rVV10 in our DFT code (PAW, 480 eV, dipole correction) relaxed up to 6 Å on each side of the interface, and the same atoms of each slab alone, for up to three pairs of endings. The values are those of the pair with the highest work of separation less the cost of its two cuts, which is the potential's less what the bare slabs gain in DFT. Band edges are those of the unstrained bulk crystals in HSE06, plus any spin–orbit shift from r²SCAN in VASP, lined up by the atoms' potentials in each slab's middle, and followed to the interface along any field there.", "check_against_measurements": {"summary": "The valence offsets were compared with published measurements on 103 pairs, whatever face was measured, and the conduction offsets on 40, many of them derived from measured gaps. They were 0.91 and 0.93 eV off (root mean square). Half of the valence offsets were within 0.38 eV, but 19 missed by over 1 eV, and the worst by 3.9 eV. Sorted afterwards, those with a face that is said to be made neutral by a partly filled plane, or with a warning of a field, did no better than predicting no change, and those with a gap of over 6 eV were about 1.2 eV off. The work and the dipole are unchecked. About a fifth of the library was added after this comparison: most of its magnets, ordered alloys and semimetals, every crystal of over 24 atoms, and those with Pr, Nd or a noble gas.", "properties": {"valence offset": {"bar": "missed, with a mean error in a change of 0.92 eV, against a bar of 0.35 and 1.76 for predicting no change", "least_change_taken_as_resolved": "0.95 eV"}, "conduction offset": {"bar": "missed, with a mean error in a change of 0.70 eV, against a bar of 0.35 and 1.42 for predicting no change", "least_change_taken_as_resolved": "0.95 eV"}}}, "known_limit": "Where our DFT code holds a lanthanide's 4f shell in the core, it uses pslibrary's PAW files with an added f projector. That projector was set by agreement with VASP, so a repeat in VASP isn't wholly independent. Our DFT code often warns that a k-mesh, which is shifted off Γ, lacks the crystal's symmetry. For 107 bulk crystals with that warning, the HSE06 gaps were within 0.1 eV of VASP's. Its effect on the slabs is untested.", "warnings": ["The 4f electrons of Dy are held in the core, as for a trivalent atom, by pslibrary's PAW files with an added f projector that was set by agreement with VASP.", "Only those faces of Dy₂O₃ that have small cells were tried, so it may have one of lower energy.", "Nothing tests how far the two crystals would react in time, or whether this interface could be grown. Other faces, endings or oxygen contents can give very different values."], "substrate": {"formula": "Dy2O3", "space_group": "Ia-3", "lattice_lengths_A": [10.57, 10.57, 10.57], "face": "(110)", "cells_in_the_ending": 1, "outer_planes_before_relaxing": "Dy₃O₃, DyO₃ at 0.4 Å, DyO₃ at 1.9 Å, Dy₃O₂ at 2.2 Å", "on_the_relaxed_bare_face": "each element's outermost atom lies at a depth of 0.0 Å for O and 0.0 Å for Dy", "hse06_gap_eV": 5.49, "r2scan_rvv10_gap_without_spin_orbit_coupling_eV": 4.43, "spin_orbit_coupling_included": true, "bare_ionisation_energy_eV": 5.86, "bare_electron_affinity_eV": 0.37}, "film": {"formula": "GaSb", "space_group": "F-43m", "lattice_lengths_A": [6.11, 6.11, 6.11], "face": "(110)", "cells_in_the_ending": 1, "outer_planes_before_relaxing": "GaSb, GaSb at 2.2 Å", "on_the_relaxed_bare_face": "each element's outermost atom lies at a depth of 0.0 Å for Sb and 0.8 Å for Ga", "note": "The lattice lengths are the unstrained crystal's, and the bare levels the strained film's.", "hse06_gap_eV": 0.61, "r2scan_rvv10_gap_without_spin_orbit_coupling_eV": 0.49, "spin_orbit_coupling_included": true, "bare_ionisation_energy_eV": 4.57, "bare_electron_affinity_eV": 3.95}, "fit": "6 cells of GaSb(110) on 2 of Dy₂O₃(110), with [1-1-1] along [001], in 158.0 Å² and 332 atoms; the film is strained by −0.1% and −0.1% in the plane and +0.2% along its normal", "values": {"valence_offset_eV": 2.64, "conduction_offset_eV": -2.23, "work_of_separation_J_per_m2": 0.58, "shortest_distance_across_A": 1.88, "interface_dipole_eV": 1.35, "alignment": "straddling (type I), with the lower conduction edge in GaSb and the higher valence edge in GaSb"}, "standard_errors": {"work_of_separation_J_per_m2": 0.03, "valence_offset_eV": 0.2, "conduction_offset_eV": 0.2, "interface_dipole_eV": 0.1, "shortest_distance_across_A": 0.01}, "definitions": {"valence_offset_eV": "The film's valence edge less the substrate's.", "conduction_offset_eV": "The film's conduction edge less the substrate's.", "work_of_separation_J_per_m2": "The energy to part the interface into two relaxed slabs, with the film still strained.", "shortest_distance_across_A": "The shortest distance between an atom of the substrate and one of the film.", "interface_dipole_eV": "How far joining raises the film's levels against the substrate's, from where a common vacuum level puts them.", "standard_errors": "Rough allowances for tied endings, a field in a slab, charge in r²SCAN's bands or a semimetal's gap on the k-mesh. They aren't statistical, and leave out the method's own error."}, "search": ["the learned potential PET-MAD, with D3's dispersion, relaxed 64 placings of 2 pairs of endings, and has a work of separation of 0.60 J/m² for this one", "Dy₂O₃ ends, before relaxing and in one cell of its face, in Dy₃O₃, DyO₃ at 0.4 Å, DyO₃ at 1.9 Å, Dy₃O₂ at 2.2 Å", "GaSb ends, before relaxing and in one cell of its face, in GaSb, GaSb at 2.2 Å", "the potential has no spin, and was given Y in place of Dy"], "other_endings": ["in the same DFT with Dy₂O₃ ending in DyO₃, Dy₃O₂ at 0.4 Å, O at 0.6 Å, Dy₃O₃ at 2.1 Å, which ranks 0.05 J/m² behind: valence offset +3.05 eV, conduction offset −1.83 eV, dipole +1.55 eV and work of separation 0.52 J/m², with a bare ionisation energy of 6.06 eV for Dy₂O₃ and Ga–O nearest across (its joined cell's furthest atom, of Ga, moved 0.80 Å)", "another pair of endings ties with the first, in this ranking or in the potential's alone, so its values could have come first"], "bonding": "shortest distance across 1.88 Å (Ga–O, the film's atom first); contacts within 1.17 times their covalent radii and 0.7 Å of both atoms' shortest: Ga–O 1.3 per nm² at 1.88–1.89 Å, Sb–Dy 5.1 per nm² at 3.17–3.55 Å, Ga–Dy 0.6 per nm² at 3.34 Å", "structure": {"cell_A": [[6.102, 8.63, 0.0], [-12.205, 8.63, 0.0], [0.0, 0.0, 56.0]], "symbols": "O Dy O O Dy Dy O O Dy O Dy O O O Dy Dy O O O Dy O Dy O O Dy Dy O O Dy O Dy O O O Dy Dy O O O Dy O Dy O O Dy Dy O O Dy O Dy O O O Dy Dy O O O Dy O Dy O O Dy Dy O O Dy O Dy O O O Dy Dy O O O Dy O Dy O O Dy Dy O O Dy O Dy O O O Dy Dy O O O Dy O Dy O O Dy Dy O O Dy O Dy O O O Dy Dy O O O Dy O Dy O O Dy Dy O O Dy O Dy O O O Dy Dy O O O Dy O Dy O O Dy Dy O O Dy O Dy O O O Dy Dy O O O Dy O Dy O O Dy Dy O O Dy O Dy O O O Dy Dy O O O Dy O Dy O O Dy Dy O O Dy O Dy O O O Dy Dy O O O Dy Ga Sb Ga Sb Ga Sb Ga Sb Ga Sb Ga Sb Ga Sb Ga Sb Ga Sb Ga Sb Ga Sb Ga Sb Ga Sb Ga Sb Ga Sb Ga Sb Ga Sb Ga Sb Ga Sb Ga Sb Ga Sb Ga Sb Ga Sb Ga Sb Ga Sb Ga Sb Ga Sb Ga Sb Ga Sb Ga Sb Ga Sb Ga Sb Ga Sb Ga Sb Ga Sb Ga Sb Ga Sb Ga Sb Ga Sb Ga Sb Ga Sb Ga Sb Ga Sb Ga Sb Ga Sb Ga Sb Ga Sb Ga Sb Ga Sb Ga Sb Ga Sb Ga Sb Ga Sb Ga Sb Ga Sb Ga Sb Ga Sb Ga Sb Ga Sb Ga Sb Ga Sb Ga Sb Ga Sb Ga Sb Ga Sb Ga Sb", "substrate_atoms": 200, "positions_from_the_learned_potential_A": [[0.85, 4.25, 7.11], [-7.9, 8.84, 7.3], [-8.38, 10.96, 7.18], [-5.56, 14.55, 7.33], [1.54, 2.22, 7.48], [4.6, 6.52, 7.51], [2.44, 6.97, 7.37], [-3.71, 10.58, 7.68], [-1.24, 4.16, 7.66], [-9.94, 8.65, 7.72], [1.72, 5.34, 8.83], [5.24, 7.82, 9.06], [-6.96, 9.44, 9.13], [-8.17, 13.85, 9.1], [-7.8, 11.62, 9.22], [-1.71, 7.25, 9.14], [-5.61, 12.01, 9.36], [2.08, 3.1, 9.4], [-0.47, 5.39, 9.36], [-4.74, 9.89, 9.47], [-0.73, 8.53, 10.78], [4.37, 6.62, 10.9], [2.05, 6.43, 10.85], [-0.46, 2.31, 11.04], [-1.51, 4.32, 11.12], [-7.63, 8.63, 11.13], [-5.63, 14.96, 11.18], [-8.16, 10.84, 11.34], [-10.47, 10.65, 11.34], [-5.36, 8.7, 11.44], [-1.33, 7.41, 12.74], [-5.63, 11.86, 12.82], [-8.16, 14.2, 12.83], [-0.47, 5.25, 12.91], [1.72, 5.67, 12.98], [-4.38, 9.99, 12.98], [2.05, 3.46, 13.06], [0.85, 7.83, 13.14], [-11.35, 9.44, 13.15], [-7.82, 12.01, 13.22], [3.9, 8.62, 14.53], [-4.77, 13.08, 14.61], [-2.32, 6.71, 14.62], [-8.43, 10.47, 14.76], [4.58, 6.47, 14.85], [1.53, 2.16, 14.85], [-0.73, 2.48, 14.94], [2.32, 6.24, 15.08], [1.72, 8.49, 15.09], [-6.95, 12.95, 15.17], [-4.38, 9.57, 16.48], [2.2, 3.51, 16.55], [-0.85, 5.11, 16.56], [-11.21, 9.49, 16.64], [-1.72, 7.27, 16.72], [-7.82, 11.59, 16.72], [0.47, 7.7, 16.8], [5.11, 7.37, 16.87], [-6.58, 9.72, 16.88], [1.33, 5.53, 16.96], [-6.83, 12.86, 18.27], [1.33, 2.3, 18.35], [-4.05, 10.74, 18.36], [2.58, 6.61, 18.5], [-7.63, 8.63, 18.59], [-1.53, 4.32, 18.59], [-8.68, 10.65, 18.68], [-2.05, 6.52, 18.82], [-7.43, 14.96, 18.83], [0.73, 4.4, 18.91], [-7.41, 11.75, 20.23], [0.45, 7.56, 20.28], [-11.22, 9.88, 20.28], [-6.56, 9.56, 20.37], [-4.38, 10.0, 20.46], [1.73, 5.68, 20.46], [5.11, 7.78, 20.5], [-5.21, 12.18, 20.64], [-8.31, 13.77, 20.59], [-1.73, 7.68, 20.71], [0.8, 4.38, 22.09], [-7.82, 8.76, 22.09], [-8.43, 11.0, 22.05], [-5.4, 14.83, 22.25], [-10.66, 10.8, 22.34], [4.55, 6.54, 22.4], [2.29, 6.79, 22.39], [-3.79, 10.58, 22.56], [-1.39, 4.11, 22.49], [-10.01, 8.65, 22.66], [1.83, 5.17, 23.91], [5.32, 7.93, 24.03], [-6.96, 9.45, 23.98], [-8.22, 13.66, 23.78], [-7.85, 11.58, 24.15], [-1.78, 7.31, 24.19], [-5.63, 11.89, 24.21], [2.08, 3.02, 24.25], [-0.03, 6.02, 25.08], [-4.91, 9.8, 24.27], [-2.2, 12.88, 7.11], [1.26, 8.84, 7.3], [0.77, 10.96, 7.18], [-2.51, 5.92, 7.33], [-1.51, 10.85, 7.48], [-4.55, 6.52, 7.51], [-6.71, 6.97, 7.37], [-0.66, 1.95, 7.68], [-4.29, 12.79, 7.66], [-0.79, 8.65, 7.72], [-7.43, 5.34, 8.83], [-3.91, 7.82, 9.06], [2.19, 9.44, 9.13], [-5.12, 5.22, 9.1], [1.35, 11.62, 9.22], [-4.76, 15.88, 9.14], [-2.56, 3.38, 9.36], [-0.97, 11.73, 9.4], [-3.52, 14.02, 9.36], [-1.69, 1.25, 9.47], [-9.89, 8.53, 10.78], [-4.78, 6.62, 10.9], [-7.1, 6.43, 10.85], [-3.51, 10.94, 11.04], [-4.56, 12.95, 11.12], [1.52, 8.63, 11.13], [-2.58, 6.33, 11.18], [1.0, 10.84, 11.34], [-1.32, 10.65, 11.34], [3.79, 8.7, 11.44], [-10.48, 7.41, 12.74], [-2.58, 3.23, 12.82], [-5.11, 5.57, 12.83], [-3.53, 13.88, 12.91], [-7.43, 5.67, 12.98], [-1.33, 1.36, 12.98], [-1.0, 12.09, 13.06], [-8.3, 7.83, 13.14], [-2.2, 9.44, 13.15], [-4.77, 3.38, 13.22], [-5.25, 8.62, 14.53], [-1.72, 4.45, 14.61], [-5.38, 15.34, 14.62], [0.73, 10.47, 14.76], [-4.58, 6.47, 14.85], [-1.53, 10.79, 14.85], [-3.78, 11.11, 14.94], [-6.83, 6.24, 15.08], [-7.43, 8.49, 15.09], [-3.9, 4.32, 15.17], [-1.33, 0.94, 16.48], [-0.85, 12.14, 16.55], [-3.9, 13.74, 16.56], [-2.05, 9.49, 16.64], [-4.77, 15.9, 16.72], [1.33, 11.59, 16.72], [-8.68, 7.7, 16.8], [-4.05, 7.37, 16.87], [2.58, 9.72, 16.88], [-1.72, 14.16, 16.96], [-3.78, 4.23, 18.27], [-1.72, 10.93, 18.35], [-1.0, 2.11, 18.36], [-6.58, 6.61, 18.5], [1.53, 8.63, 18.59], [-4.58, 12.95, 18.59], [0.47, 10.65, 18.68], [-5.11, 15.15, 18.82], [-4.38, 6.33, 18.83], [-2.32, 13.03, 18.91], [1.68, 11.73, 20.22], [-8.68, 7.53, 20.29], [-2.02, 9.9, 20.37], [2.56, 9.58, 20.37], [-1.34, 1.32, 20.42], [-7.42, 5.65, 20.48], [-4.0, 7.76, 20.54], [-2.22, 3.52, 20.6], [-5.24, 5.13, 20.6], [-10.88, 7.7, 20.66], [-2.08, 12.89, 22.11], [1.34, 8.76, 22.1], [0.65, 11.01, 22.12], [-2.2, 6.16, 22.38], [-1.57, 10.76, 22.42], [-4.59, 6.45, 22.4], [-6.81, 6.79, 22.41], [-0.73, 1.91, 22.51], [-4.4, 12.84, 22.7], [-0.85, 8.62, 22.8], [-7.4, 5.28, 23.96], [-3.82, 7.93, 23.84], [2.39, 9.49, 23.82], [-5.2, 4.99, 23.9], [1.43, 11.57, 24.11], [-4.79, 15.92, 24.05], [-2.57, 3.38, 24.1], [-1.15, 11.64, 24.72], [-3.4, 14.29, 24.16], [-1.73, 1.23, 24.31], [-7.49, 15.05, 48.11], [-5.03, 14.56, 48.89], [-4.61, 13.35, 46.55], [-6.13, 11.18, 46.42], [-9.67, 8.27, 44.28], [-5.09, 14.74, 44.31], [-4.59, 13.32, 42.13], [-2.04, 12.6, 42.13], [-9.67, 8.29, 39.96], [-5.09, 14.76, 39.96], [-4.59, 13.32, 37.8], [-2.04, 12.6, 37.8], [-9.67, 8.29, 35.64], [-5.09, 14.76, 35.64], [-4.59, 13.32, 33.47], [-2.04, 12.6, 33.47], [-9.64, 8.24, 31.37], [-5.06, 14.71, 31.29], [-4.47, 13.28, 29.1], [-1.96, 12.53, 28.89], [-9.58, 7.87, 27.55], [-5.15, 14.59, 26.91], [-1.39, 10.73, 48.11], [1.07, 10.25, 48.89], [1.49, 9.03, 46.55], [-0.03, 6.86, 46.42], [-3.57, 3.96, 44.28], [1.01, 10.42, 44.31], [1.52, 9.01, 42.13], [4.06, 8.29, 42.13], [-3.57, 3.97, 39.96], [1.01, 10.45, 39.96], [1.52, 9.01, 37.8], [4.06, 8.29, 37.8], [-3.57, 3.97, 35.64], [1.01, 10.45, 35.64], [1.52, 9.01, 33.47], [4.06, 8.29, 33.47], [-3.58, 4.01, 31.29], [0.98, 10.48, 31.34], [1.46, 8.98, 29.24], [4.04, 8.4, 29.3], [-3.38, 3.57, 27.55], [1.17, 10.19, 26.95], [0.64, 4.98, 48.11], [3.1, 4.49, 48.89], [-8.68, 11.91, 46.55], [-10.2, 9.74, 46.42], [4.57, 6.83, 44.28], [3.04, 4.67, 44.31], [-8.65, 11.88, 42.13], [-6.11, 11.16, 42.13], [4.57, 6.85, 39.96], [3.04, 4.69, 39.96], [-8.65, 11.88, 37.8], [-6.11, 11.16, 37.8], [4.57, 6.85, 35.64], [3.04, 4.69, 35.64], [-8.65, 11.88, 33.47], [-6.11, 11.16, 33.47], [4.61, 6.83, 31.34], [3.03, 4.71, 31.34], [-8.71, 11.95, 29.14], [-6.14, 11.19, 29.21], [-7.57, 15.17, 27.62], [3.07, 4.62, 26.92], [-5.46, 9.3, 48.11], [-3.0, 8.81, 48.89], [-2.58, 7.59, 46.55], [-4.1, 5.42, 46.42], [-1.54, 11.15, 44.28], [-3.06, 8.98, 44.31], [-2.55, 7.57, 42.13], [-0.01, 6.85, 42.13], [-1.53, 11.16, 39.96], [-3.06, 9.01, 39.96], [-2.55, 7.57, 37.8], [-0.01, 6.85, 37.8], [-1.53, 11.16, 35.64], [-3.06, 9.01, 35.64], [-2.55, 7.57, 33.47], [-0.01, 6.85, 33.47], [-1.55, 11.24, 31.21], [-3.05, 9.05, 31.33], [-2.5, 7.65, 29.16], [-0.02, 6.81, 29.04], [-1.29, 11.11, 26.52], [-2.93, 8.96, 26.88], [-3.43, 3.54, 48.11], [-0.96, 3.06, 48.89], [-0.54, 1.84, 46.55], [4.04, 8.3, 46.42], [0.5, 5.4, 44.28], [-1.02, 3.23, 44.31], [-0.52, 1.82, 42.13], [-10.18, 9.73, 42.13], [0.5, 5.41, 39.96], [-1.03, 3.25, 39.96], [-0.52, 1.82, 37.8], [-10.18, 9.73, 37.8], [0.5, 5.41, 35.64], [-1.03, 3.25, 35.64], [-0.52, 1.82, 33.47], [-10.18, 9.73, 33.47], [0.49, 5.45, 31.27], [-1.03, 3.29, 31.34], [-0.48, 1.88, 29.19], [-10.16, 9.74, 29.26], [0.38, 5.34, 26.78], [-0.94, 3.03, 26.91], [-9.53, 7.86, 48.11], [-7.07, 7.37, 48.89], [-6.64, 6.15, 46.55], [-2.06, 12.62, 46.42], [-5.61, 9.71, 44.28], [-7.13, 7.54, 44.31], [-6.62, 6.13, 42.13], [-4.08, 5.41, 42.13], [-5.6, 9.73, 39.96], [-7.13, 7.57, 39.96], [-6.62, 6.13, 37.8], [-4.08, 5.41, 37.8], [-5.6, 9.73, 35.64], [-7.13, 7.57, 35.64], [-6.62, 6.13, 33.47], [-4.08, 5.41, 33.47], [-5.61, 9.71, 31.34], [-7.11, 7.53, 31.28], [-6.69, 6.15, 29.02], [-4.1, 5.51, 29.14], [-5.47, 9.32, 27.53], [-7.13, 7.46, 26.7]], "relaxed_positions_A": [[0.85, 4.25, 7.11], [-7.9, 8.84, 7.3], [-8.38, 10.96, 7.18], [-5.56, 14.55, 7.33], [1.54, 2.22, 7.48], [4.6, 6.52, 7.51], [2.44, 6.97, 7.37], [-3.71, 10.58, 7.68], [-1.24, 4.16, 7.66], [-9.94, 8.65, 7.72], [1.72, 5.34, 8.83], [5.24, 7.82, 9.06], [-6.96, 9.44, 9.13], [-8.17, 13.85, 9.1], [-7.8, 11.62, 9.22], [-1.71, 7.25, 9.14], [-5.61, 12.01, 9.36], [2.08, 3.1, 9.4], [-0.47, 5.39, 9.36], [-4.74, 9.89, 9.47], [-0.73, 8.53, 10.78], [4.37, 6.62, 10.9], [2.05, 6.43, 10.85], [-0.46, 2.31, 11.04], [-1.51, 4.32, 11.12], [-7.63, 8.63, 11.13], [-5.63, 14.96, 11.18], [-8.16, 10.84, 11.34], [-10.47, 10.65, 11.34], [-5.36, 8.7, 11.44], [-1.33, 7.41, 12.74], [-5.63, 11.86, 12.82], [-8.16, 14.2, 12.83], [-0.47, 5.25, 12.91], [1.72, 5.67, 12.98], [-4.38, 9.99, 12.98], [2.05, 3.46, 13.06], [0.85, 7.83, 13.14], [-11.35, 9.44, 13.15], [-7.82, 12.01, 13.22], [3.9, 8.62, 14.53], [-4.77, 13.08, 14.61], [-2.32, 6.71, 14.62], [-8.43, 10.47, 14.76], [4.58, 6.47, 14.85], [1.53, 2.16, 14.85], [-0.73, 2.48, 14.94], [2.32, 6.24, 15.08], [1.72, 8.49, 15.09], [-6.95, 12.95, 15.17], [-4.38, 9.57, 16.48], [2.2, 3.51, 16.55], [-0.85, 5.11, 16.56], [-11.21, 9.49, 16.64], [-1.72, 7.27, 16.72], [-7.82, 11.59, 16.72], [0.47, 7.7, 16.8], [5.11, 7.37, 16.87], [-6.58, 9.72, 16.88], [1.33, 5.53, 16.96], [-6.83, 12.86, 18.27], [1.33, 2.3, 18.35], [-4.05, 10.74, 18.36], [2.58, 6.61, 18.5], [-7.63, 8.63, 18.59], [-1.53, 4.32, 18.59], [-8.68, 10.65, 18.68], [-2.05, 6.52, 18.82], [-7.43, 14.96, 18.83], [0.73, 4.4, 18.91], [-7.41, 11.75, 20.23], [0.45, 7.55, 20.27], [-11.22, 9.87, 20.27], [-6.56, 9.56, 20.37], [-4.38, 10.0, 20.46], [1.73, 5.68, 20.44], [5.11, 7.79, 20.49], [-5.22, 12.18, 20.63], [-8.31, 13.77, 20.59], [-1.74, 7.68, 20.71], [0.8, 4.37, 22.08], [-7.82, 8.76, 22.08], [-8.44, 11.0, 22.04], [-5.4, 14.83, 22.24], [-10.66, 10.8, 22.32], [4.53, 6.55, 22.38], [2.28, 6.79, 22.37], [-3.8, 10.58, 22.55], [-1.39, 4.1, 22.48], [-10.01, 8.66, 22.65], [1.81, 5.18, 23.88], [5.31, 7.92, 24.02], [-6.95, 9.45, 23.96], [-8.23, 13.66, 23.76], [-7.86, 11.58, 24.13], [-1.78, 7.29, 24.17], [-5.63, 11.89, 24.19], [2.06, 3.02, 24.24], [-0.02, 6.01, 25.07], [-4.9, 9.81, 24.26], [-2.2, 12.88, 7.11], [1.26, 8.84, 7.3], [0.77, 10.96, 7.18], [-2.51, 5.92, 7.33], [-1.51, 10.85, 7.48], [-4.55, 6.52, 7.51], [-6.71, 6.97, 7.37], [-0.66, 1.95, 7.68], [-4.29, 12.79, 7.66], [-0.79, 8.65, 7.72], [-7.43, 5.34, 8.83], [-3.91, 7.82, 9.06], [2.19, 9.44, 9.13], [-5.12, 5.22, 9.1], [1.35, 11.62, 9.22], [-4.76, 15.88, 9.14], [-2.56, 3.38, 9.36], [-0.97, 11.73, 9.4], [-3.52, 14.02, 9.36], [-1.69, 1.25, 9.47], [-9.89, 8.53, 10.78], [-4.78, 6.62, 10.9], [-7.1, 6.43, 10.85], [-3.51, 10.94, 11.04], [-4.56, 12.95, 11.12], [1.52, 8.63, 11.13], [-2.58, 6.33, 11.18], [1.0, 10.84, 11.34], [-1.32, 10.65, 11.34], [3.79, 8.7, 11.44], [-10.48, 7.41, 12.74], [-2.58, 3.23, 12.82], [-5.11, 5.57, 12.83], [-3.53, 13.88, 12.91], [-7.43, 5.67, 12.98], [-1.33, 1.36, 12.98], [-1.0, 12.09, 13.06], [-8.3, 7.83, 13.14], [-2.2, 9.44, 13.15], [-4.77, 3.38, 13.22], [-5.25, 8.62, 14.53], [-1.72, 4.45, 14.61], [-5.38, 15.34, 14.62], [0.73, 10.47, 14.76], [-4.58, 6.47, 14.85], [-1.53, 10.79, 14.85], [-3.78, 11.11, 14.94], [-6.83, 6.24, 15.08], [-7.43, 8.49, 15.09], [-3.9, 4.32, 15.17], [-1.33, 0.94, 16.48], [-0.85, 12.14, 16.55], [-3.9, 13.74, 16.56], [-2.05, 9.49, 16.64], [-4.77, 15.9, 16.72], [1.33, 11.59, 16.72], [-8.68, 7.7, 16.8], [-4.05, 7.37, 16.87], [2.58, 9.72, 16.88], [-1.72, 14.16, 16.96], [-3.78, 4.23, 18.27], [-1.72, 10.93, 18.35], [-1.0, 2.11, 18.36], [-6.58, 6.61, 18.5], [1.53, 8.63, 18.59], [-4.58, 12.95, 18.59], [0.47, 10.65, 18.68], [-5.11, 15.15, 18.82], [-4.38, 6.33, 18.83], [-2.32, 13.03, 18.91], [1.68, 11.73, 20.21], [-8.68, 7.53, 20.29], [-2.02, 9.89, 20.37], [2.56, 9.57, 20.36], [-1.34, 1.32, 20.42], [-7.42, 5.66, 20.46], [-4.01, 7.76, 20.52], [-2.23, 3.52, 20.6], [-5.25, 5.13, 20.59], [-10.88, 7.7, 20.65], [-2.08, 12.89, 22.11], [1.33, 8.76, 22.07], [0.65, 11.01, 22.09], [-2.21, 6.16, 22.36], [-1.57, 10.75, 22.4], [-4.6, 6.45, 22.39], [-6.82, 6.79, 22.4], [-0.73, 1.91, 22.5], [-4.39, 12.84, 22.68], [-0.85, 8.61, 22.79], [-7.4, 5.26, 23.93], [-3.81, 7.93, 23.81], [2.39, 9.5, 23.78], [-5.19, 4.99, 23.87], [1.41, 11.56, 24.08], [-4.79, 15.92, 24.02], [-2.57, 3.38, 24.11], [-1.12, 11.63, 24.7], [-3.41, 14.28, 24.15], [-1.74, 1.23, 24.31], [-7.48, 15.08, 48.11], [-5.02, 14.59, 48.88], [-4.59, 13.37, 46.55], [-6.11, 11.2, 46.42], [-9.66, 8.3, 44.27], [-5.08, 14.76, 44.31], [-4.57, 13.35, 42.13], [-2.03, 12.63, 42.13], [-9.66, 8.32, 39.96], [-5.08, 14.79, 39.96], [-4.57, 13.35, 37.8], [-2.03, 12.63, 37.8], [-9.66, 8.32, 35.64], [-5.08, 14.79, 35.64], [-4.57, 13.35, 33.47], [-2.03, 12.63, 33.47], [-9.63, 8.27, 31.37], [-5.05, 14.74, 31.29], [-4.44, 13.29, 29.13], [-1.93, 12.53, 28.86], [-9.55, 7.89, 27.57], [-5.11, 14.58, 26.92], [-1.38, 10.76, 48.11], [1.08, 10.27, 48.88], [1.51, 9.06, 46.55], [-0.01, 6.89, 46.42], [-3.56, 3.98, 44.27], [1.02, 10.45, 44.31], [1.53, 9.03, 42.13], [4.07, 8.32, 42.13], [-3.55, 4.0, 39.96], [1.02, 10.47, 39.96], [1.53, 9.03, 37.8], [4.07, 8.32, 37.8], [-3.55, 4.0, 35.64], [1.02, 10.47, 35.64], [1.53, 9.03, 33.47], [4.07, 8.32, 33.47], [-3.57, 4.03, 31.29], [0.99, 10.5, 31.34], [1.47, 9.0, 29.25], [4.04, 8.41, 29.27], [-3.34, 3.6, 27.51], [1.21, 10.2, 26.94], [0.66, 5.01, 48.11], [3.12, 4.52, 48.88], [-8.66, 11.93, 46.55], [-10.18, 9.77, 46.42], [4.58, 6.86, 44.27], [3.06, 4.69, 44.31], [-8.64, 11.91, 42.13], [-6.1, 11.19, 42.13], [4.58, 6.88, 39.96], [3.06, 4.72, 39.96], [-8.64, 11.91, 37.8], [-6.1, 11.19, 37.8], [4.58, 6.88, 35.64], [3.06, 4.72, 35.64], [-8.64, 11.91, 33.47], [-6.1, 11.19, 33.47], [4.61, 6.85, 31.34], [3.04, 4.73, 31.34], [-8.7, 11.97, 29.16], [-6.13, 11.22, 29.2], [-7.55, 15.16, 27.6], [3.09, 4.59, 26.9], [-5.44, 9.32, 48.11], [-2.98, 8.84, 48.88], [-2.56, 7.62, 46.55], [-4.08, 5.45, 46.42], [-1.52, 11.18, 44.27], [-3.04, 9.01, 44.31], [-2.54, 7.6, 42.13], [0.01, 6.88, 42.13], [-1.52, 11.19, 39.96], [-3.05, 9.03, 39.96], [-2.54, 7.6, 37.8], [0.01, 6.88, 37.8], [-1.52, 11.19, 35.64], [-3.05, 9.03, 35.64], [-2.54, 7.6, 33.47], [0.01, 6.88, 33.47], [-1.54, 11.26, 31.21], [-3.04, 9.07, 31.32], [-2.49, 7.68, 29.16], [0.0, 6.82, 29.02], [-1.26, 11.08, 26.5], [-2.91, 8.97, 26.84], [-3.41, 3.57, 48.11], [-0.95, 3.08, 48.88], [-0.53, 1.87, 46.55], [4.06, 8.33, 46.42], [0.51, 5.42, 44.27], [-1.01, 3.26, 44.31], [-0.5, 1.84, 42.13], [-10.16, 9.75, 42.13], [0.51, 5.44, 39.96], [-1.01, 3.28, 39.96], [-0.5, 1.84, 37.8], [-10.16, 9.75, 37.8], [0.51, 5.44, 35.64], [-1.01, 3.28, 35.64], [-0.5, 1.84, 33.47], [-10.16, 9.75, 33.47], [0.49, 5.47, 31.27], [-1.02, 3.31, 31.34], [-0.48, 1.89, 29.2], [-10.16, 9.77, 29.26], [0.41, 5.35, 26.77], [-0.88, 3.03, 26.89], [-9.51, 7.88, 48.11], [-7.05, 7.4, 48.88], [-6.63, 6.18, 46.55], [-2.05, 12.64, 46.42], [-5.59, 9.74, 44.27], [-7.11, 7.57, 44.31], [-6.61, 6.16, 42.13], [-4.06, 5.44, 42.13], [-5.59, 9.75, 39.96], [-7.11, 7.6, 39.96], [-6.61, 6.16, 37.8], [-4.06, 5.44, 37.8], [-5.59, 9.75, 35.64], [-7.11, 7.6, 35.64], [-6.61, 6.16, 33.47], [-4.06, 5.44, 33.47], [-5.6, 9.73, 31.34], [-7.1, 7.55, 31.28], [-6.67, 6.15, 29.05], [-4.07, 5.53, 29.12], [-5.47, 9.35, 27.51], [-7.1, 7.44, 26.71]], "largest_force_eV_per_A": 0.066}, "run_times": ["structure search with the learned potential PET-MAD and D3 (332 atoms): 818 s on 16 vCPUs (Intel Xeon).", "r²SCAN+rVV10 potentials and edges of a bulk crystal in our DFT code, 2 runs (2 to 40 atoms): 4 to 9 s each on 16 vCPUs (AMD EPYC).", "HSE06 band edges of a bulk crystal in our DFT code (40 atoms): 116 s on 60 vCPUs (AMD EPYC).", "HSE06 band edges of a bulk crystal in our DFT code (2 atoms): 8 s on 16 vCPUs (AMD EPYC).", "r²SCAN+rVV10 relaxation of a slab in our DFT code, 3 runs (332 atoms): 686 to 4,132 s each on 60 vCPUs (AMD EPYC, Intel Xeon).", "r²SCAN+rVV10 single point of a slab in our DFT code, 2 runs (332 atoms): 474 to 655 s each on 60 vCPUs (Intel Xeon).", "r²SCAN+rVV10 relaxation of a slab in our DFT code, 3 runs (132 to 200 atoms): 200 to 342 s each on 16 vCPUs (AMD EPYC).", "r²SCAN+rVV10 single point of a slab in our DFT code, 3 runs (132 to 200 atoms): 124 to 315 s each on 16 vCPUs (AMD EPYC, Intel Xeon)."]}